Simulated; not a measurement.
{"formula": "PtSc7Cl12", "space_group": "R-3", "property": "a calculation that gave no result", "of": {"calculation": "magnetocrystalline anisotropy", "settings": {"functional": "r2SCAN", "self-consistent": false}}, "method": {"name": "magnetocrystalline anisotropy, for the crystal as relaxed in r²SCAN", "program": "dft"}, "notes": ["The remaining notes are on the crystal's structure and ground state.", "r²SCAN can choose the wrong magnetic order, or give one to a crystal that really has none."], "caution": "The crystal's structure or ground state is in some doubt; see the notes after the results.", "structure": {"cell": {"a": 13.426, "c": 9.17}, "sites": [["Pt", "3a", 0, 0, 0], ["Sc", "3b", 0, 0, 0.5], ["Sc", "18f", 0.045, 0.1713, 0.8418], ["Cl", "18f", 0.0238, 0.5841, 0.6578], ["Cl", "18f", 0.048, 0.175, 0.3373]], "relaxed_in": "r²SCAN", "starting_structure": "a guess, made by putting other elements into another crystal's structure, and relaxing or resizing it with learned potentials"}, "ground_state": {"method": "r²SCAN", "program": "dft", "energy_above_hull_meV_per_atom": 0, "magnetic_order": "ferromagnetic", "kind_of_order_is_decided_in_this_method": false}, "notes_on_the_results": {"notes": ["The anisotropy is not settled, since the spins' response to spin–orbit coupling could not be solved in second variation. Self-consistent runs, which don't need that response, weren't made.", "The remaining notes are on the crystal's structure and ground state.", "The magnetic order is undecided, since the lowest states are too close to rank with confidence. The spins lie 8.3 Å or more apart and hardly couple, so they would be paramagnetic at all but the lowest temperatures.", "Without a U, the gap in r²SCAN of a compound with moments on an open d shell can be several times too narrow."]}, "run_times": {"this_calculation": ["r²SCAN single point with force-theorem magnetic anisotropy, stopped by an error (20 atoms, 28 k-points, spin-polarised): 51 s on 16 vCPUs (Intel Xeon).", "r²SCAN single point (20 atoms, 28 k-points, spin-polarised): 1.7 min on 4 vCPUs (Intel Xeon).", "pymatgen, Ewald sums of magnetic dipoles: 1 s on 4 vCPUs (AMD EPYC).", "Together these used 21 vCPU-minutes."]}}